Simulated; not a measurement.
{"material": "Fd-3m La₂Zr₂O₇(110) on F-43m GaAs(110)", "family": "junctions of semiconductors and insulators", "design": {"substrate": "GaAs", "film": "La2Zr2O7", "fit": 1}, "method": "One abrupt interface between two stoichiometric slabs in vacuum, at 0 K, with the film strained to the substrate. Indices are on the axes of each space group's standard setting. Each crystal was relaxed beforehand in r²SCAN+rVV10 in VASP. The learned potential PET-MAD ranked its faces and endings, and with D3 chose the arrangement, and but for magnetic metals and some other magnets set the film's thinning and inner displacements and each slab's far face, which DFT holds as they are. r²SCAN+rVV10 in our DFT code (PAW, 480 eV, dipole correction) relaxed up to 6 Å on each side of the interface, and the same atoms of each slab alone, for up to three pairs of endings. The values are those of the pair with the highest work of separation less the cost of its two cuts, which is the potential's less what the bare slabs gain in DFT. Band edges are those of the unstrained bulk crystals in HSE06, plus any spin–orbit shift from r²SCAN in VASP, lined up by the atoms' potentials in each slab's middle, and followed to the interface along any field there.", "check_against_measurements": {"summary": "The valence offsets were compared with published measurements on 103 pairs, whatever face was measured, and the conduction offsets on 40, many of them derived from measured gaps. They were 0.91 and 0.93 eV off (root mean square). Half of the valence offsets were within 0.38 eV, but 19 missed by over 1 eV, and the worst by 3.9 eV. Sorted afterwards, those with a face that is said to be made neutral by a partly filled plane, or with a warning of a field, did no better than predicting no change, and those with a gap of over 6 eV were about 1.2 eV off. The work and the dipole are unchecked. About a fifth of the library was added after this comparison: most of its magnets, ordered alloys and semimetals, every crystal of over 24 atoms, and those with Pr, Nd or a noble gas.", "properties": {"valence offset": {"bar": "missed, with a mean error in a change of 0.92 eV, against a bar of 0.35 and 1.76 for predicting no change", "least_change_taken_as_resolved": "0.95 eV"}, "conduction offset": {"bar": "missed, with a mean error in a change of 0.70 eV, against a bar of 0.35 and 1.42 for predicting no change", "least_change_taken_as_resolved": "0.95 eV"}}}, "known_limit": "Our DFT code often warns that a k-mesh, which is shifted off Γ, lacks the crystal's symmetry. For 107 bulk crystals with that warning, the HSE06 gaps were within 0.1 eV of VASP's. Its effect on the slabs is untested.", "warnings": ["Nothing tests how far the two crystals would react in time, or whether this interface could be grown. Other faces, endings or oxygen contents can give very different values."], "caution": "Some of these results are doubtful; see the notes after them.", "substrate": {"formula": "GaAs", "space_group": "F-43m", "lattice_lengths_A": [5.65, 5.65, 5.65], "face": "(110)", "cells_in_the_ending": 1, "outer_planes_before_relaxing": "GaAs, GaAs at 2.0 Å", "on_the_relaxed_bare_face": "each element's outermost atom lies at a depth of 0.0 Å for As and 0.7 Å for Ga", "hse06_gap_eV": 1.31, "r2scan_rvv10_gap_without_spin_orbit_coupling_eV": 1.02, "spin_orbit_coupling_included": true, "bare_ionisation_energy_eV": 5.17, "bare_electron_affinity_eV": 3.86}, "film": {"formula": "La2Zr2O7", "space_group": "Fd-3m", "lattice_lengths_A": [10.784, 10.784, 10.784], "face": "(110)", "cells_in_the_ending": 1, "outer_planes_before_relaxing": "O₂, LaZr at 0.3 Å, O₂ at 0.7 Å, La₂Zr₂O₆ at 2.2 Å (the cut goes through a plane of O₄, and leaves it partly filled, with O₂)", "on_the_relaxed_bare_face": "each element's outermost atom lies at a depth of 0.0 Å for O, 0.3 Å for La and 0.3 Å for Zr", "note": "The lattice lengths are the unstrained crystal's, and the bare levels the strained film's.", "hse06_gap_eV": 5.55, "r2scan_rvv10_gap_without_spin_orbit_coupling_eV": 4.49, "spin_orbit_coupling_included": true, "bare_ionisation_energy_eV": 6.64, "bare_electron_affinity_eV": 1.09}, "fit": "1 cell of La₂Zr₂O₇(110) on 4 of GaAs(110), with [1-10] along [1-10], in 90.3 Å² and 206 atoms; the film is strained by +4.8% and +4.8% in the plane and −2.7% along its normal", "values": {"valence_offset_eV": -3.31, "conduction_offset_eV": 0.93, "work_of_separation_J_per_m2": 0.82, "shortest_distance_across_A": 1.9, "interface_dipole_eV": -1.84, "alignment": "straddling (type I), with the lower conduction edge in GaAs and the higher valence edge in GaAs"}, "standard_errors": {}, "definitions": {"valence_offset_eV": "The film's valence edge less the substrate's.", "conduction_offset_eV": "The film's conduction edge less the substrate's.", "work_of_separation_J_per_m2": "The energy to part the interface into two relaxed slabs, with the film still strained.", "shortest_distance_across_A": "The shortest distance between an atom of the substrate and one of the film.", "interface_dipole_eV": "How far joining raises the film's levels against the substrate's, from where a common vacuum level puts them."}, "search": ["the learned potential PET-MAD, with D3's dispersion, relaxed 32 placings, and has a work of separation of 0.76 J/m² for this one", "GaAs ends, before relaxing and in one cell of its face, in GaAs, GaAs at 2.0 Å", "La₂Zr₂O₇ ends, before relaxing and in one cell of its face, in O₂, LaZr at 0.3 Å, O₂ at 0.7 Å, La₂Zr₂O₆ at 2.2 Å (the cut goes through a plane of O₄, and leaves it partly filled, with O₂)"], "other_endings": [], "bonding": "shortest distance across 1.90 Å (O–Ga, the film's atom first); contacts within 1.17 times their covalent radii and 0.7 Å of both atoms' shortest: O–Ga 2.2 per nm² at 1.90 Å, Zr–As 1.1 per nm² at 3.06 Å, La–As 1.1 per nm² at 3.09 Å", "structure": {"cell_A": [[7.99, 0.0, 0.0], [0.0, 11.299, 0.0], [0.0, 0.0, 57.6]], "symbols": "Ga As Ga As Ga As Ga As Ga As Ga As Ga As Ga As Ga As Ga As Ga As Ga As Ga As Ga As Ga As Ga As Ga As Ga As Ga As Ga As Ga As Ga As Ga As Ga As Ga As Ga As Ga As Ga As Ga As Ga As Ga As Ga As Ga As Ga As Ga As Ga As Ga As Ga As Ga As Ga As Ga As Ga As Ga As Ga As Ga As Ga As Ga As Ga As O O La Zr O O La La Zr Zr O O O O O O O O O O La La Zr Zr O O O O La La Zr Zr O O O O O O O O O O La La Zr Zr O O O O La La Zr Zr O O O O O O O O O O La La Zr Zr O O O O La La Zr Zr O O O O O O O O O O La La Zr Zr O O O O La La Zr Zr O O O O O O O O La Zr O O", "substrate_atoms": 96, "positions_from_the_learned_potential_A": [[1.99, 2.42, 7.94], [7.98, 1.23, 7.27], [7.99, 0.01, 9.42], [1.99, 4.25, 9.52], [2.0, 2.81, 11.52], [7.99, 1.39, 11.49], [0.0, 0.0, 13.5], [2.0, 4.24, 13.5], [2.0, 2.82, 15.5], [0.0, 1.41, 15.5], [0.0, 0.0, 17.5], [2.0, 4.24, 17.5], [2.0, 2.82, 19.5], [0.0, 1.41, 19.5], [0.0, 0.0, 21.49], [2.0, 4.24, 21.49], [2.0, 2.82, 23.49], [0.0, 1.41, 23.49], [7.98, 0.0, 25.51], [2.0, 4.24, 25.47], [2.0, 2.77, 27.43], [0.02, 1.34, 27.55], [0.1, 11.02, 29.49], [2.0, 4.11, 29.52], [1.99, 8.07, 7.94], [7.98, 6.88, 7.27], [7.99, 5.66, 9.42], [1.99, 9.9, 9.52], [2.0, 8.46, 11.52], [7.99, 7.04, 11.49], [0.0, 5.65, 13.5], [2.0, 9.89, 13.5], [2.0, 8.47, 15.5], [0.0, 7.06, 15.5], [0.0, 5.65, 17.5], [2.0, 9.89, 17.5], [2.0, 8.47, 19.5], [0.0, 7.06, 19.5], [0.0, 5.65, 21.49], [2.0, 9.89, 21.49], [2.0, 8.47, 23.49], [0.0, 7.06, 23.49], [7.97, 5.64, 25.45], [2.0, 9.9, 25.48], [2.0, 8.53, 27.52], [7.98, 7.15, 27.39], [0.04, 5.35, 28.93], [2.0, 9.52, 29.69], [5.99, 2.42, 7.94], [3.99, 1.23, 7.27], [3.99, 0.01, 9.42], [5.99, 4.25, 9.52], [5.99, 2.81, 11.52], [3.99, 1.39, 11.49], [3.99, 0.0, 13.5], [5.99, 4.24, 13.5], [5.99, 2.82, 15.5], [3.99, 1.41, 15.5], [3.99, 0.0, 17.5], [5.99, 4.24, 17.5], [5.99, 2.82, 19.5], [3.99, 1.41, 19.5], [3.99, 0.0, 21.49], [5.99, 4.24, 21.49], [5.99, 2.82, 23.49], [3.99, 1.41, 23.49], [4.01, 0.0, 25.5], [5.99, 4.19, 25.5], [5.99, 2.74, 27.5], [3.98, 1.34, 27.55], [3.9, 11.02, 29.49], [5.99, 4.25, 29.53], [5.99, 8.07, 7.94], [3.99, 6.88, 7.27], [3.99, 5.66, 9.42], [5.99, 9.9, 9.52], [5.99, 8.46, 11.52], [3.99, 7.04, 11.49], [3.99, 5.65, 13.5], [5.99, 9.89, 13.5], [5.99, 8.47, 15.5], [3.99, 7.06, 15.5], [3.99, 5.65, 17.5], [5.99, 9.89, 17.5], [5.99, 8.47, 19.5], [3.99, 7.06, 19.5], [3.99, 5.65, 21.49], [5.99, 9.89, 21.49], [5.99, 8.47, 23.49], [3.99, 7.06, 23.49], [4.02, 5.64, 25.46], [5.99, 9.88, 25.53], [5.99, 8.6, 27.66], [4.01, 7.15, 27.39], [3.95, 5.35, 28.93], [6.0, 9.74, 29.82], [0.21, 0.53, 50.28], [3.55, 0.29, 50.33], [6.4, 1.91, 50.06], [2.05, 1.54, 49.98], [3.44, 3.11, 49.72], [0.39, 3.16, 49.75], [3.97, 10.28, 48.36], [7.96, 10.17, 48.24], [3.93, 4.29, 48.17], [0.12, 4.37, 48.13], [6.04, 0.51, 48.3], [2.01, 9.03, 48.14], [2.02, 5.16, 48.09], [6.02, 3.66, 48.35], [2.02, 0.82, 48.18], [6.01, 8.68, 48.3], [3.7, 3.06, 46.65], [4.42, 6.01, 47.0], [7.57, 6.01, 46.99], [0.35, 3.08, 46.65], [2.11, 7.32, 46.67], [5.95, 1.63, 46.34], [1.99, 1.6, 46.31], [5.99, 7.51, 46.61], [0.37, 0.34, 46.08], [7.58, 8.83, 46.09], [4.38, 8.78, 46.07], [3.65, 0.34, 46.08], [0.01, 4.56, 44.57], [4.01, 4.56, 44.57], [0.01, 10.21, 44.57], [4.01, 10.21, 44.57], [2.01, 5.93, 44.57], [6.0, 3.19, 44.57], [6.0, 11.09, 44.56], [2.01, 9.33, 44.57], [6.0, 6.49, 44.57], [2.01, 2.63, 44.57], [7.63, 8.79, 43.03], [0.38, 0.32, 43.03], [3.64, 0.33, 43.04], [4.37, 8.79, 43.03], [6.0, 1.73, 42.71], [2.01, 7.38, 42.71], [6.0, 7.38, 42.71], [2.01, 1.73, 42.71], [4.37, 5.98, 42.4], [3.64, 3.14, 42.39], [0.38, 3.14, 42.39], [7.63, 5.98, 42.39], [4.01, 10.21, 40.86], [0.01, 10.21, 40.86], [4.01, 4.56, 40.86], [0.01, 4.56, 40.86], [6.0, 0.28, 40.86], [2.01, 8.84, 40.86], [2.01, 5.44, 40.86], [6.0, 3.68, 40.86], [2.01, 0.84, 40.86], [6.0, 8.28, 40.86], [3.64, 3.14, 39.32], [4.38, 5.97, 39.32], [7.63, 5.98, 39.33], [0.38, 3.14, 39.32], [2.01, 7.38, 39.0], [6.0, 1.73, 39.0], [2.01, 1.73, 39.0], [6.01, 7.38, 39.0], [0.38, 0.33, 38.68], [7.63, 8.79, 38.68], [4.38, 8.79, 38.68], [3.64, 0.33, 38.68], [0.01, 4.56, 37.15], [4.01, 4.56, 37.15], [0.01, 10.21, 37.15], [4.01, 10.21, 37.15], [2.01, 5.93, 37.15], [6.0, 3.19, 37.15], [6.0, 11.09, 37.15], [2.01, 9.33, 37.15], [6.0, 6.49, 37.15], [2.01, 2.63, 37.15], [7.63, 8.81, 35.63], [0.4, 0.3, 35.59], [3.62, 0.31, 35.59], [4.37, 8.81, 35.62], [6.0, 1.66, 35.34], [2.02, 7.39, 35.14], [6.01, 7.48, 35.17], [2.01, 1.59, 35.37], [4.44, 6.04, 34.79], [3.7, 3.07, 35.12], [0.31, 3.07, 35.12], [7.56, 6.03, 34.79], [4.08, 10.13, 33.42], [7.94, 10.14, 33.42], [3.93, 4.36, 33.65], [0.09, 4.36, 33.65], [6.01, 0.43, 33.39], [2.01, 9.07, 33.64], [2.01, 5.16, 33.71], [6.0, 3.64, 33.5], [2.0, 0.99, 33.4], [6.01, 8.69, 33.48], [3.6, 3.19, 32.09], [0.39, 3.18, 32.09], [6.03, 2.0, 31.64], [2.01, 1.89, 31.65], [0.28, 0.74, 31.09], [3.72, 0.75, 31.08]], "relaxed_positions_A": [[1.99, 2.42, 7.94], [7.98, 1.23, 7.27], [7.99, 0.01, 9.42], [1.99, 4.25, 9.52], [2.0, 2.81, 11.52], [7.99, 1.39, 11.49], [0.0, 0.0, 13.5], [2.0, 4.24, 13.5], [2.0, 2.82, 15.5], [0.0, 1.41, 15.5], [0.0, 0.0, 17.5], [2.0, 4.24, 17.5], [2.0, 2.82, 19.5], [0.0, 1.41, 19.5], [0.0, 0.0, 21.49], [2.0, 4.24, 21.49], [2.0, 2.82, 23.49], [0.0, 1.41, 23.49], [7.98, 0.01, 25.51], [2.0, 4.23, 25.48], [2.0, 2.76, 27.45], [0.01, 1.33, 27.59], [0.08, 11.0, 29.52], [2.0, 4.1, 29.54], [1.99, 8.07, 7.94], [7.98, 6.88, 7.27], [7.99, 5.66, 9.42], [1.99, 9.9, 9.52], [2.0, 8.46, 11.52], [7.99, 7.04, 11.49], [0.0, 5.65, 13.5], [2.0, 9.89, 13.5], [2.0, 8.47, 15.5], [0.0, 7.06, 15.5], [0.0, 5.65, 17.5], [2.0, 9.89, 17.5], [2.0, 8.47, 19.5], [0.0, 7.06, 19.5], [0.0, 5.65, 21.49], [2.0, 9.89, 21.49], [2.0, 8.47, 23.49], [0.0, 7.06, 23.49], [7.97, 5.63, 25.45], [2.0, 9.9, 25.49], [2.0, 8.54, 27.53], [7.98, 7.15, 27.39], [0.05, 5.35, 28.92], [2.0, 9.52, 29.71], [5.99, 2.42, 7.94], [3.99, 1.23, 7.27], [3.99, 0.01, 9.42], [5.99, 4.25, 9.52], [5.99, 2.81, 11.52], [3.99, 1.39, 11.49], [3.99, 0.0, 13.5], [5.99, 4.24, 13.5], [5.99, 2.82, 15.5], [3.99, 1.41, 15.5], [3.99, 0.0, 17.5], [5.99, 4.24, 17.5], [5.99, 2.82, 19.5], [3.99, 1.41, 19.5], [3.99, 0.0, 21.49], [5.99, 4.24, 21.49], [5.99, 2.82, 23.49], [3.99, 1.41, 23.49], [4.01, 0.01, 25.51], [5.99, 4.19, 25.51], [5.99, 2.75, 27.52], [3.98, 1.33, 27.59], [3.92, 11.01, 29.52], [5.99, 4.27, 29.53], [5.99, 8.07, 7.94], [3.99, 6.88, 7.27], [3.99, 5.66, 9.42], [5.99, 9.9, 9.52], [5.99, 8.46, 11.52], [3.99, 7.04, 11.49], [3.99, 5.65, 13.5], [5.99, 9.89, 13.5], [5.99, 8.47, 15.5], [3.99, 7.06, 15.5], [3.99, 5.65, 17.5], [5.99, 9.89, 17.5], [5.99, 8.47, 19.5], [3.99, 7.06, 19.5], [3.99, 5.65, 21.49], [5.99, 9.89, 21.49], [5.99, 8.47, 23.49], [3.99, 7.06, 23.49], [4.01, 5.63, 25.45], [5.99, 9.88, 25.53], [5.99, 8.58, 27.64], [4.0, 7.15, 27.39], [3.94, 5.35, 28.92], [6.0, 9.71, 29.8], [0.21, 0.55, 50.25], [3.55, 0.32, 50.3], [6.4, 1.94, 50.03], [2.05, 1.57, 49.95], [3.44, 3.14, 49.69], [0.39, 3.19, 49.72], [3.97, 10.31, 48.33], [7.95, 10.2, 48.21], [3.93, 4.32, 48.14], [0.11, 4.39, 48.1], [6.04, 0.53, 48.27], [2.01, 9.05, 48.11], [2.02, 5.19, 48.06], [6.02, 3.68, 48.32], [2.01, 0.84, 48.15], [6.01, 8.71, 48.27], [3.69, 3.09, 46.62], [4.41, 6.03, 46.97], [7.57, 6.04, 46.96], [0.35, 3.11, 46.62], [2.11, 7.35, 46.64], [5.95, 1.65, 46.31], [1.99, 1.63, 46.28], [5.99, 7.53, 46.58], [0.37, 0.36, 46.05], [7.57, 8.86, 46.06], [4.38, 8.8, 46.04], [3.65, 0.37, 46.05], [0.01, 4.59, 44.54], [4.0, 4.58, 44.54], [0.01, 10.24, 44.54], [4.0, 10.23, 44.54], [2.01, 5.96, 44.54], [6.0, 3.21, 44.54], [6.0, 11.11, 44.54], [2.01, 9.36, 44.55], [6.0, 6.51, 44.54], [2.01, 2.66, 44.54], [7.63, 8.82, 43.01], [0.38, 0.35, 43.0], [3.64, 0.35, 43.01], [4.37, 8.82, 43.0], [6.0, 1.76, 42.68], [2.01, 7.41, 42.68], [6.0, 7.41, 42.68], [2.01, 1.76, 42.68], [4.37, 6.0, 42.37], [3.63, 3.17, 42.36], [0.38, 3.17, 42.36], [7.63, 6.01, 42.36], [4.0, 10.24, 40.83], [0.01, 10.23, 40.83], [4.0, 4.59, 40.83], [0.01, 4.58, 40.83], [6.0, 0.31, 40.83], [2.01, 8.86, 40.83], [2.01, 5.46, 40.83], [6.0, 3.71, 40.84], [2.01, 0.86, 40.83], [6.0, 8.31, 40.83], [3.64, 3.17, 39.3], [4.38, 6.0, 39.29], [7.63, 6.0, 39.3], [0.37, 3.17, 39.29], [2.01, 7.41, 38.97], [6.0, 1.76, 38.97], [2.01, 1.76, 38.97], [6.0, 7.41, 38.97], [0.38, 0.35, 38.66], [7.63, 8.82, 38.65], [4.37, 8.82, 38.65], [3.64, 0.36, 38.65], [0.01, 4.59, 37.12], [4.0, 4.58, 37.12], [0.01, 10.24, 37.12], [4.0, 10.23, 37.12], [2.01, 5.96, 37.12], [6.0, 3.21, 37.12], [6.0, 11.11, 37.12], [2.01, 9.36, 37.13], [6.0, 6.51, 37.12], [2.01, 2.66, 37.12], [7.64, 8.83, 35.6], [0.4, 0.32, 35.56], [3.62, 0.32, 35.56], [4.37, 8.83, 35.6], [6.0, 1.69, 35.31], [2.02, 7.4, 35.11], [6.0, 7.5, 35.14], [2.01, 1.62, 35.34], [4.43, 6.06, 34.77], [3.71, 3.09, 35.09], [0.31, 3.09, 35.09], [7.56, 6.06, 34.77], [4.07, 10.16, 33.41], [7.94, 10.16, 33.42], [3.94, 4.38, 33.62], [0.08, 4.38, 33.62], [6.01, 0.43, 33.38], [2.01, 9.09, 33.6], [2.01, 5.18, 33.72], [6.0, 3.64, 33.46], [2.0, 0.98, 33.39], [6.0, 8.7, 33.46], [3.58, 3.18, 32.08], [0.42, 3.18, 32.08], [6.03, 1.99, 31.62], [2.01, 1.87, 31.63], [0.25, 0.72, 31.12], [3.76, 0.72, 31.12]], "largest_force_eV_per_A": 0.056}, "notes_on_the_results": {"warnings": ["In the slab of La₂Zr₂O₇, the elements' potentials have shifted from the bulk's by amounts that differ by 0.62 eV, and their mean places its edges.", "La₂Zr₂O₇'s bare levels, and so the dipole, are those of its partly filled plane, and may be far from a real surface's. So may the line-up, where the crystals hardly bond."]}, "run_times": ["structure search with the learned potential PET-MAD and D3 (206 atoms): 634 s on 16 vCPUs (AMD EPYC).", "r²SCAN+rVV10 potentials and edges of a bulk crystal in our DFT code, 2 runs (2 to 22 atoms): 9 s each on 16 vCPUs (AMD EPYC, Intel Xeon).", "HSE06 band edges of a bulk crystal in our DFT code (2 atoms): 11 s on 16 vCPUs (Intel Xeon).", "HSE06 band edges of a bulk crystal in our DFT code (22 atoms): 13 s on 60 vCPUs (AMD EPYC).", "r²SCAN+rVV10 relaxation of a slab in our DFT code, 3 runs (96 to 206 atoms): 62 to 409 s each on 16 vCPUs (AMD EPYC).", "r²SCAN+rVV10 single point of a slab in our DFT code, 3 runs (96 to 206 atoms): 75 to 329 s each on 16 vCPUs (AMD EPYC)."]}